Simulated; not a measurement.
{"series": "Thermal ALD from CoCl2 and SiH2Cl2", "what_changes": "the film or its face", "about": "These values are gathered from the members' own records, and the series may have further members that aren't given here. A pair of members is compared in the methods that have both. The methods disagree on it if two put it in opposite orders, each by more than any stated margin, and it's otherwise too close to tell if one is within that margin. Signs are counted likewise. A percentage is null where the mean size is within the margin. Agreement between methods doesn't show that they're right.", "quantities": [{"quantity": "the lowest temperature at which the film grows, limited or not, in K", "methods_and_checks": ["Our own mean-field simulations of thermal ALD on one face of the film, every 25 °C from 50 to 650 °C, with rate constants from plane-wave DFT: rev-vdW-DF2's structures and vibrations, and each functional's single points. Doses are 10 Pa of the precursor for 2 s and 100 Pa of each co-reactant for 10 s. optB88-vdW is close kin to rev-vdW-DF2, and RPBE has no dispersion, which can give a molecule a false barrier to landing. The model has only the film's own surface and buries free carbon only where a quantity says so, so it can miss the decomposition that ends a real window. It assumes that by-products never return, so that an uphill cycle can run, that a dose of Si or B limits itself, and that just one layer of a compound film can react in a cycle, and mixes freely. It also assumes that H and a co-reactant's own species don't crowd the precursor's, though in DFT's layers they do. Many windows rest on that, so a note gives rev-vdW-DF2's value with shared crowding where it differs. Each cycle has its own list of steps, whose choice can change a carbon-bearing precursor's growth hundreds of times, and decide whether there is any. A full layer can jam, since a step's products need their whole size in it, which can give a false lack of growth. Growth can be very sensitive to those sizes: making one residue 7% smaller cut one cycle's a hundredfold, and giving fragments that differ only in H their own sizes, in place of one, moved some onsets by over 200 K, in several functionals alike. Growth counts as the film's where it's near its composition, the precursor doesn't go on depositing with its residues, and no one foreign solid stays favoured, with over one atom a nm² of its foreign elements on the face, through all the doses (in unlimited growth, the precursor's) of the last cycle, or of most of the last ones where they swing. One usually is after some dose, so a real film may be impure. Growth doesn't count as self-limited where a longer dose of the precursor, or of a co-reactant with Al or Zn, was found to raise the deposit steeply, to several layers. All four functionals put every checked deposition from a halide, a carbonyl or RuO4 too far uphill, by about half of its enthalpy's mean size, so a lack of growth, or etching, may be false even where they agree. This model missed our pass mark against published processes (70% of each outcome right, and temperatures within 50 K, better than guessing their median and 75% in order). So did an earlier version, whose cases guided its changes. It ran at its own doses, on flat faces, and is fitted to no case, but wasn't built blind to any. Growth counted, self-limited or not, at any temperature that the paper tried, unless one foreign solid stayed favoured. The figures are rev-vdW-DF2's. Its new cases are too few for a pass. Of 6 processes that grew the metal, it grew it in 3, but all of those are just old cases with one more dose. In 6 that grew an oxide or a nitride, it grew no metal, but nothing else either. For 7 precursors, its temperatures of decomposition were a mean 219 K from the published ones (42% of the absolute temperature; +162 K with its sign), or 120 K (23%; +40 K) if their carbon can become graphite, against 85 K for guessing their median. Many of the published ones are only upper bounds, and one is disputed. On the old cases, which are no test of the changes, it grew the metal in 19 of the 24 that did (RPBE in 4, and rev-vdW-DF2 in 2 if every adsorbate crowds every other), and wrongly in 3 of the 11 that didn't. It was off by 78 K (16%; +58 K) in 18 lowest reported temperatures of growth, against 47 K for guessing, and by 267 K (50%; +255 K) in 8 of decomposition, or 126 K (24%; +37 K) with graphite, against 86 K. Temperatures outside 50 to 650 °C count as those ends, and without graphite 9 of the 15 precursors didn't decompose below 650 °C. Most of the processes that grew the metal burn the ligands of Ru, Rh or Ir, and none confirms the model's growth from a chloride, or of a silicide or an aluminide. The model also missed our pass mark on published processes for Co, Cu, Ni, Pt, W and four nitrides, with no silicide or aluminide among them. They were listed beforehand, but the model was then changed after runs on closely related cycles, and a few weren't calculated. In rev-vdW-DF2 it grew the metal in 13 of 15 that did (7 if every adsorbate crowds every other, and 4 in RPBE), though two of those were only a Cu precursor's own decomposition. The count stayed at 13 until more of nitrogen's steps were added, which made it 14, but that came after these results had been seen, so the gain is no test. It grew the metal in just 2 of 12 more that had been set aside as poorer tests. It grew a conducting nitride in 2 of 10 that did, and only from 450 °C. Of 28 that gave an oxide, another nitride or nothing, it wrongly grew the conductor in 11 (4 with that crowding), and nothing in 14. With O₂ or O₃ as the only co-reactant, all 12 processes of Co, Cu, Ni and W really gave oxides, but it gave the metal in 7. It was off by a mean 122 K (23% of the absolute temperature; +89 K with its sign) in 11 lowest reported temperatures of growth, most of all on the nitrides, against 79 K for guessing their median. In 11 temperatures of decomposition, many only bounds and none on Cu or Ni, it was off by 264 K (51%; +264 K), or 135 K (26%; +84 K) with graphite, against 66 K. Those figures count as 650 °C the 2 that didn't grow below that, and the 7 that didn't decompose (1 with graphite)."], "members": [{"member": "CoSi(100)", "note": "None up to 923 K in rev-vdW-DF2, r²SCAN+rVV10, optB88-vdW and RPBE. For this halide the functionals may err downhill. rev-vdW-DF2's enthalpy of 1/2 [CoCl2]2(g) → Co(s) + Cl2(g) at 25 °C is 0.99 eV, 40% under ωB97M-V's 1.66 (which uses the metal's measured sublimation), and optB88-vdW's is near it. So their growth, above all by the precursor alone, may be false or begin too cold. Any metal from the precursor by itself grows at this compound face's rates, though it would soon cover the face, so such growth may be false. In rev-vdW-DF2 CoCl2's dose is over 10,000 times its vapour pressure at 50 to 225 °C, so it would probably just condense there. The model doesn't let it, so any growth there may be false. In rev-vdW-DF2 at 225 to 400 °C a dose converts or removes nearly all of the main solid in the one layer within reach, so with a deeper reach it might go on."}, {"member": "CoSi₂(110)", "note": "None up to 923 K in RPBE. With shared crowding, none. At 200 °C rev-vdW-DF2 favours solid CoCl2 after CoCl2, by 0.10 eV an atom. The model keeps such atoms on top, for another dose to remove, so a real film may be less pure, or that solid. For this halide the functionals may err downhill. rev-vdW-DF2's enthalpy of 1/2 [CoCl2]2(g) → Co(s) + Cl2(g) at 25 °C is 0.99 eV, 40% under ωB97M-V's 1.66 (which uses the metal's measured sublimation), and optB88-vdW's is near it. So their growth, above all by the precursor alone, may be false or begin too cold. Any metal from the precursor by itself grows at this compound face's rates, though it would soon cover the face, so such growth may be false. In rev-vdW-DF2 CoCl2's dose is over 10,000 times its vapour pressure at 50 to 225 °C, so it would probably just condense there. The model doesn't let it, so any growth there may be false. Growth counts as self-limited at 250 to 300 °C in rev-vdW-DF2, though it's unlimited at a lower temperature. Only thresholds tell the two apart, so it may still rise in step with the dose. In rev-vdW-DF2 at 100 to 400 °C a dose converts or removes nearly all of the main solid in the one layer within reach, so with a deeper reach it might go on. Near or below the simulated amounts of SiCl*, DFT's layers rebuild the face or react, so their saturation is unsure, and a real face may go on reacting.", "rev-vdW-DF2": 398.0, "r²SCAN+rVV10": 473.0, "optB88-vdW": 348.0}, {"member": "CoSi₂(111)", "note": "None up to 923 K in RPBE. With shared crowding, none. For this halide the functionals may err downhill. rev-vdW-DF2's enthalpy of 1/2 [CoCl2]2(g) → Co(s) + Cl2(g) at 25 °C is 0.99 eV, 40% under ωB97M-V's 1.66 (which uses the metal's measured sublimation), and optB88-vdW's is near it. So their growth, above all by the precursor alone, may be false or begin too cold. Any metal from the precursor by itself grows at this compound face's rates, though it would soon cover the face, so such growth may be false. In rev-vdW-DF2 CoCl2's dose is over 10,000 times its vapour pressure at 50 to 225 °C, so it would probably just condense there. The model doesn't let it, so any growth there may be false. In rev-vdW-DF2 at 275 to 400 °C a dose converts or removes nearly all of the main solid in the one layer within reach, so with a deeper reach it might go on. Near or below the simulated amounts of Cl*, DFT's layers rebuild the face or react, so their saturation is unsure, and a real face may go on reacting.", "rev-vdW-DF2": 648.0, "r²SCAN+rVV10": 798.0, "optB88-vdW": 648.0}], "agreement": {"margin": 25.0, "all methods": {"on_each_member's_sign": {"agree": 2, "disagree": 0}, "on_each_pair's_order": {"agree": 1, "disagree": 0}}, "r²SCAN+rVV10 against rev-vdW-DF2": {"on_each_member's_sign": {"agree": 2, "disagree": 0}, "on_each_pair's_order": {"agree": 1, "disagree": 0}, "mean_difference": 112.0, "mean_absolute_difference_as_percent_of_the_mean_size": 21.5, "mean_absolute_difference_in_changes_between_members_as_percent_of_their_mean_size": 30.0}, "optB88-vdW against rev-vdW-DF2": {"on_each_member's_sign": {"agree": 2, "disagree": 0}, "on_each_pair's_order": {"agree": 1, "disagree": 0}, "mean_difference": -25.0, "mean_absolute_difference_as_percent_of_the_mean_size": 4.8, "mean_absolute_difference_in_changes_between_members_as_percent_of_their_mean_size": 20.0}}}, {"quantity": "the lowest temperature at which the precursor by itself goes on depositing its metal, or a carbide, nitride, oxide or phosphide of it, in K", "methods_and_checks": ["Our own mean-field simulations of thermal ALD on one face of the film, every 25 °C from 50 to 650 °C, with rate constants from plane-wave DFT: rev-vdW-DF2's structures and vibrations, and each functional's single points. Doses are 10 Pa of the precursor for 2 s and 100 Pa of each co-reactant for 10 s. optB88-vdW is close kin to rev-vdW-DF2, and RPBE has no dispersion, which can give a molecule a false barrier to landing. The model has only the film's own surface and buries free carbon only where a quantity says so, so it can miss the decomposition that ends a real window. It assumes that by-products never return, so that an uphill cycle can run, that a dose of Si or B limits itself, and that just one layer of a compound film can react in a cycle, and mixes freely. It also assumes that H and a co-reactant's own species don't crowd the precursor's, though in DFT's layers they do. Many windows rest on that, so a note gives rev-vdW-DF2's value with shared crowding where it differs. Each cycle has its own list of steps, whose choice can change a carbon-bearing precursor's growth hundreds of times, and decide whether there is any. A full layer can jam, since a step's products need their whole size in it, which can give a false lack of growth. Growth can be very sensitive to those sizes: making one residue 7% smaller cut one cycle's a hundredfold, and giving fragments that differ only in H their own sizes, in place of one, moved some onsets by over 200 K, in several functionals alike. Growth counts as the film's where it's near its composition, the precursor doesn't go on depositing with its residues, and no one foreign solid stays favoured, with over one atom a nm² of its foreign elements on the face, through all the doses (in unlimited growth, the precursor's) of the last cycle, or of most of the last ones where they swing. One usually is after some dose, so a real film may be impure. Growth doesn't count as self-limited where a longer dose of the precursor, or of a co-reactant with Al or Zn, was found to raise the deposit steeply, to several layers. All four functionals put every checked deposition from a halide, a carbonyl or RuO4 too far uphill, by about half of its enthalpy's mean size, so a lack of growth, or etching, may be false even where they agree. This model missed our pass mark against published processes (70% of each outcome right, and temperatures within 50 K, better than guessing their median and 75% in order). So did an earlier version, whose cases guided its changes. It ran at its own doses, on flat faces, and is fitted to no case, but wasn't built blind to any. Growth counted, self-limited or not, at any temperature that the paper tried, unless one foreign solid stayed favoured. The figures are rev-vdW-DF2's. Its new cases are too few for a pass. Of 6 processes that grew the metal, it grew it in 3, but all of those are just old cases with one more dose. In 6 that grew an oxide or a nitride, it grew no metal, but nothing else either. For 7 precursors, its temperatures of decomposition were a mean 219 K from the published ones (42% of the absolute temperature; +162 K with its sign), or 120 K (23%; +40 K) if their carbon can become graphite, against 85 K for guessing their median. Many of the published ones are only upper bounds, and one is disputed. On the old cases, which are no test of the changes, it grew the metal in 19 of the 24 that did (RPBE in 4, and rev-vdW-DF2 in 2 if every adsorbate crowds every other), and wrongly in 3 of the 11 that didn't. It was off by 78 K (16%; +58 K) in 18 lowest reported temperatures of growth, against 47 K for guessing, and by 267 K (50%; +255 K) in 8 of decomposition, or 126 K (24%; +37 K) with graphite, against 86 K. Temperatures outside 50 to 650 °C count as those ends, and without graphite 9 of the 15 precursors didn't decompose below 650 °C. Most of the processes that grew the metal burn the ligands of Ru, Rh or Ir, and none confirms the model's growth from a chloride, or of a silicide or an aluminide. The model also missed our pass mark on published processes for Co, Cu, Ni, Pt, W and four nitrides, with no silicide or aluminide among them. They were listed beforehand, but the model was then changed after runs on closely related cycles, and a few weren't calculated. In rev-vdW-DF2 it grew the metal in 13 of 15 that did (7 if every adsorbate crowds every other, and 4 in RPBE), though two of those were only a Cu precursor's own decomposition. The count stayed at 13 until more of nitrogen's steps were added, which made it 14, but that came after these results had been seen, so the gain is no test. It grew the metal in just 2 of 12 more that had been set aside as poorer tests. It grew a conducting nitride in 2 of 10 that did, and only from 450 °C. Of 28 that gave an oxide, another nitride or nothing, it wrongly grew the conductor in 11 (4 with that crowding), and nothing in 14. With O₂ or O₃ as the only co-reactant, all 12 processes of Co, Cu, Ni and W really gave oxides, but it gave the metal in 7. It was off by a mean 122 K (23% of the absolute temperature; +89 K with its sign) in 11 lowest reported temperatures of growth, most of all on the nitrides, against 79 K for guessing their median. In 11 temperatures of decomposition, many only bounds and none on Cu or Ni, it was off by 264 K (51%; +264 K), or 135 K (26%; +84 K) with graphite, against 66 K. Those figures count as 650 °C the 2 that didn't grow below that, and the 7 that didn't decompose (1 with graphite)."], "members": [{"member": "CoSi(100)", "note": "None up to 923 K in r²SCAN+rVV10 and RPBE. For this halide the functionals may err downhill. rev-vdW-DF2's enthalpy of 1/2 [CoCl2]2(g) → Co(s) + Cl2(g) at 25 °C is 0.99 eV, 40% under ωB97M-V's 1.66 (which uses the metal's measured sublimation), and optB88-vdW's is near it. So their growth, above all by the precursor alone, may be false or begin too cold. Any metal from the precursor by itself grows at this compound face's rates, though it would soon cover the face, so such growth may be false. In rev-vdW-DF2 CoCl2's dose is over 10,000 times its vapour pressure at 50 to 225 °C, so it would probably just condense there. The model doesn't let it, so any growth there may be false.", "rev-vdW-DF2": 623.0, "optB88-vdW": 648.0}, {"member": "CoSi₂(110)", "note": "None up to 923 K in r²SCAN+rVV10 and RPBE. For this halide the functionals may err downhill. rev-vdW-DF2's enthalpy of 1/2 [CoCl2]2(g) → Co(s) + Cl2(g) at 25 °C is 0.99 eV, 40% under ωB97M-V's 1.66 (which uses the metal's measured sublimation), and optB88-vdW's is near it. So their growth, above all by the precursor alone, may be false or begin too cold. Any metal from the precursor by itself grows at this compound face's rates, though it would soon cover the face, so such growth may be false. In rev-vdW-DF2 CoCl2's dose is over 10,000 times its vapour pressure at 50 to 225 °C, so it would probably just condense there. The model doesn't let it, so any growth there may be false.", "rev-vdW-DF2": 523.0, "optB88-vdW": 598.0}, {"member": "CoSi₂(111)", "note": "None up to 923 K in r²SCAN+rVV10 and RPBE. For this halide the functionals may err downhill. rev-vdW-DF2's enthalpy of 1/2 [CoCl2]2(g) → Co(s) + Cl2(g) at 25 °C is 0.99 eV, 40% under ωB97M-V's 1.66 (which uses the metal's measured sublimation), and optB88-vdW's is near it. So their growth, above all by the precursor alone, may be false or begin too cold. Any metal from the precursor by itself grows at this compound face's rates, though it would soon cover the face, so such growth may be false. In rev-vdW-DF2 CoCl2's dose is over 10,000 times its vapour pressure at 50 to 225 °C, so it would probably just condense there. The model doesn't let it, so any growth there may be false. Near or below the simulated amounts of Cl*, DFT's layers rebuild the face or react, so their saturation is unsure, and a real face may go on reacting.", "rev-vdW-DF2": 523.0, "optB88-vdW": 598.0}], "agreement": {"margin": 25.0, "optB88-vdW against rev-vdW-DF2": {"on_each_member's_sign": {"agree": 3, "disagree": 0}, "on_each_pair's_order": {"agree": 2, "disagree": 0, "too_close_to_tell": 1}, "mean_difference": 58.3, "mean_absolute_difference_as_percent_of_the_mean_size": 10.5, "mean_absolute_difference_in_changes_between_members_as_percent_of_their_mean_size": 50.0}}}, {"quantity": "the width of the film's window of self-limited growth up to 400 °C, in K (25 for each temperature in it)", "methods_and_checks": ["Our own mean-field simulations of thermal ALD on one face of the film, every 25 °C from 50 to 650 °C, with rate constants from plane-wave DFT: rev-vdW-DF2's structures and vibrations, and each functional's single points. Doses are 10 Pa of the precursor for 2 s and 100 Pa of each co-reactant for 10 s. optB88-vdW is close kin to rev-vdW-DF2, and RPBE has no dispersion, which can give a molecule a false barrier to landing. The model has only the film's own surface and buries free carbon only where a quantity says so, so it can miss the decomposition that ends a real window. It assumes that by-products never return, so that an uphill cycle can run, that a dose of Si or B limits itself, and that just one layer of a compound film can react in a cycle, and mixes freely. It also assumes that H and a co-reactant's own species don't crowd the precursor's, though in DFT's layers they do. Many windows rest on that, so a note gives rev-vdW-DF2's value with shared crowding where it differs. Each cycle has its own list of steps, whose choice can change a carbon-bearing precursor's growth hundreds of times, and decide whether there is any. A full layer can jam, since a step's products need their whole size in it, which can give a false lack of growth. Growth can be very sensitive to those sizes: making one residue 7% smaller cut one cycle's a hundredfold, and giving fragments that differ only in H their own sizes, in place of one, moved some onsets by over 200 K, in several functionals alike. Growth counts as the film's where it's near its composition, the precursor doesn't go on depositing with its residues, and no one foreign solid stays favoured, with over one atom a nm² of its foreign elements on the face, through all the doses (in unlimited growth, the precursor's) of the last cycle, or of most of the last ones where they swing. One usually is after some dose, so a real film may be impure. Growth doesn't count as self-limited where a longer dose of the precursor, or of a co-reactant with Al or Zn, was found to raise the deposit steeply, to several layers. All four functionals put every checked deposition from a halide, a carbonyl or RuO4 too far uphill, by about half of its enthalpy's mean size, so a lack of growth, or etching, may be false even where they agree. This model missed our pass mark against published processes (70% of each outcome right, and temperatures within 50 K, better than guessing their median and 75% in order). So did an earlier version, whose cases guided its changes. It ran at its own doses, on flat faces, and is fitted to no case, but wasn't built blind to any. Growth counted, self-limited or not, at any temperature that the paper tried, unless one foreign solid stayed favoured. The figures are rev-vdW-DF2's. Its new cases are too few for a pass. Of 6 processes that grew the metal, it grew it in 3, but all of those are just old cases with one more dose. In 6 that grew an oxide or a nitride, it grew no metal, but nothing else either. For 7 precursors, its temperatures of decomposition were a mean 219 K from the published ones (42% of the absolute temperature; +162 K with its sign), or 120 K (23%; +40 K) if their carbon can become graphite, against 85 K for guessing their median. Many of the published ones are only upper bounds, and one is disputed. On the old cases, which are no test of the changes, it grew the metal in 19 of the 24 that did (RPBE in 4, and rev-vdW-DF2 in 2 if every adsorbate crowds every other), and wrongly in 3 of the 11 that didn't. It was off by 78 K (16%; +58 K) in 18 lowest reported temperatures of growth, against 47 K for guessing, and by 267 K (50%; +255 K) in 8 of decomposition, or 126 K (24%; +37 K) with graphite, against 86 K. Temperatures outside 50 to 650 °C count as those ends, and without graphite 9 of the 15 precursors didn't decompose below 650 °C. Most of the processes that grew the metal burn the ligands of Ru, Rh or Ir, and none confirms the model's growth from a chloride, or of a silicide or an aluminide. The model also missed our pass mark on published processes for Co, Cu, Ni, Pt, W and four nitrides, with no silicide or aluminide among them. They were listed beforehand, but the model was then changed after runs on closely related cycles, and a few weren't calculated. In rev-vdW-DF2 it grew the metal in 13 of 15 that did (7 if every adsorbate crowds every other, and 4 in RPBE), though two of those were only a Cu precursor's own decomposition. The count stayed at 13 until more of nitrogen's steps were added, which made it 14, but that came after these results had been seen, so the gain is no test. It grew the metal in just 2 of 12 more that had been set aside as poorer tests. It grew a conducting nitride in 2 of 10 that did, and only from 450 °C. Of 28 that gave an oxide, another nitride or nothing, it wrongly grew the conductor in 11 (4 with that crowding), and nothing in 14. With O₂ or O₃ as the only co-reactant, all 12 processes of Co, Cu, Ni and W really gave oxides, but it gave the metal in 7. It was off by a mean 122 K (23% of the absolute temperature; +89 K with its sign) in 11 lowest reported temperatures of growth, most of all on the nitrides, against 79 K for guessing their median. In 11 temperatures of decomposition, many only bounds and none on Cu or Ni, it was off by 264 K (51%; +264 K), or 135 K (26%; +84 K) with graphite, against 66 K. Those figures count as 650 °C the 2 that didn't grow below that, and the 7 that didn't decompose (1 with graphite)."], "members": [{"member": "CoSi(100)", "note": "For this halide the functionals may err downhill. rev-vdW-DF2's enthalpy of 1/2 [CoCl2]2(g) → Co(s) + Cl2(g) at 25 °C is 0.99 eV, 40% under ωB97M-V's 1.66 (which uses the metal's measured sublimation), and optB88-vdW's is near it. So their growth, above all by the precursor alone, may be false or begin too cold. Any metal from the precursor by itself grows at this compound face's rates, though it would soon cover the face, so such growth may be false. In rev-vdW-DF2 CoCl2's dose is over 10,000 times its vapour pressure at 50 to 225 °C, so it would probably just condense there. The model doesn't let it, so any growth there may be false. In rev-vdW-DF2 at 225 to 400 °C a dose converts or removes nearly all of the main solid in the one layer within reach, so with a deeper reach it might go on.", "rev-vdW-DF2": 0.0, "r²SCAN+rVV10": 0.0, "optB88-vdW": 0.0, "RPBE": 0.0}, {"member": "CoSi₂(110)", "note": "With shared crowding, 0 K. At 200 °C rev-vdW-DF2 favours solid CoCl2 after CoCl2, by 0.10 eV an atom. The model keeps such atoms on top, for another dose to remove, so a real film may be less pure, or that solid. For this halide the functionals may err downhill. rev-vdW-DF2's enthalpy of 1/2 [CoCl2]2(g) → Co(s) + Cl2(g) at 25 °C is 0.99 eV, 40% under ωB97M-V's 1.66 (which uses the metal's measured sublimation), and optB88-vdW's is near it. So their growth, above all by the precursor alone, may be false or begin too cold. Any metal from the precursor by itself grows at this compound face's rates, though it would soon cover the face, so such growth may be false. In rev-vdW-DF2 CoCl2's dose is over 10,000 times its vapour pressure at 50 to 225 °C, so it would probably just condense there. The model doesn't let it, so any growth there may be false. Growth counts as self-limited at 250 to 300 °C in rev-vdW-DF2, though it's unlimited at a lower temperature. Only thresholds tell the two apart, so it may still rise in step with the dose. In rev-vdW-DF2 at 100 to 400 °C a dose converts or removes nearly all of the main solid in the one layer within reach, so with a deeper reach it might go on. Near or below the simulated amounts of SiCl*, DFT's layers rebuild the face or react, so their saturation is unsure, and a real face may go on reacting.", "rev-vdW-DF2": 175.0, "r²SCAN+rVV10": 125.0, "optB88-vdW": 100.0, "RPBE": 0.0}, {"member": "CoSi₂(111)", "note": "For this halide the functionals may err downhill. rev-vdW-DF2's enthalpy of 1/2 [CoCl2]2(g) → Co(s) + Cl2(g) at 25 °C is 0.99 eV, 40% under ωB97M-V's 1.66 (which uses the metal's measured sublimation), and optB88-vdW's is near it. So their growth, above all by the precursor alone, may be false or begin too cold. Any metal from the precursor by itself grows at this compound face's rates, though it would soon cover the face, so such growth may be false. In rev-vdW-DF2 CoCl2's dose is over 10,000 times its vapour pressure at 50 to 225 °C, so it would probably just condense there. The model doesn't let it, so any growth there may be false. In rev-vdW-DF2 at 275 to 400 °C a dose converts or removes nearly all of the main solid in the one layer within reach, so with a deeper reach it might go on. Near or below the simulated amounts of Cl*, DFT's layers rebuild the face or react, so their saturation is unsure, and a real face may go on reacting.", "rev-vdW-DF2": 0.0, "r²SCAN+rVV10": 0.0, "optB88-vdW": 0.0, "RPBE": 0.0}], "agreement": {"margin": 25.0, "all methods but RPBE": {"on_each_member's_sign": {"agree": 1, "disagree": 0, "too_close_to_tell": 2}, "on_each_pair's_order": {"agree": 2, "disagree": 0, "too_close_to_tell": 1}}, "all methods": {"on_each_member's_sign": {"agree": 0, "disagree": 0, "too_close_to_tell": 3}, "on_each_pair's_order": {"agree": 0, "disagree": 0, "too_close_to_tell": 3}}, "r²SCAN+rVV10 against rev-vdW-DF2": {"on_each_member's_sign": {"agree": 1, "disagree": 0, "too_close_to_tell": 2}, "on_each_pair's_order": {"agree": 2, "disagree": 0, "too_close_to_tell": 1}, "mean_difference": -16.7, "mean_absolute_difference_as_percent_of_the_mean_size": 28.6, "mean_absolute_difference_in_changes_between_members_as_percent_of_their_mean_size": 28.6}, "optB88-vdW against rev-vdW-DF2": {"on_each_member's_sign": {"agree": 1, "disagree": 0, "too_close_to_tell": 2}, "on_each_pair's_order": {"agree": 2, "disagree": 0, "too_close_to_tell": 1}, "mean_difference": -25.0, "mean_absolute_difference_as_percent_of_the_mean_size": 42.9, "mean_absolute_difference_in_changes_between_members_as_percent_of_their_mean_size": 42.9}, "RPBE against rev-vdW-DF2": {"on_each_member's_sign": {"agree": 0, "disagree": 0, "too_close_to_tell": 3}, "on_each_pair's_order": {"agree": 0, "disagree": 0, "too_close_to_tell": 3}, "mean_difference": -58.3, "mean_absolute_difference_as_percent_of_the_mean_size": 100.0, "mean_absolute_difference_in_changes_between_members_as_percent_of_their_mean_size": 100.0}}}]}